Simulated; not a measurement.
{"reaction": "Ni(dmap)2 + (CH3)3CNH2 → Ni((CH3)3CNH)(dmap) + Hdmap", "what": "Protolysis in the gas: the (CH3)3CNH of (CH3)3CNH2 takes the place of dmap on Ni, and that leaves with its H.", "abbreviations": {"Hdmap": "1-dimethylamino-2-propanol, C5H13NO", "dmap": "1-dimethylamino-2-propoxide, C5H12NO"}, "about": "One reaction of two uncharged molecules in the gas. The first is a precursor for atomic layer or chemical vapour deposition, a fragment of one or the product of its earlier exchanges, and the other a co-reactant, etchant, by-product or radical that it may meet. Such reactions run where doses overlap, and are only analogues of those on a surface. The reaction was listed by rule, so the same pair may react faster in another way, and its molecules may never have been made. Each is taken as a monomer, though some, such as BH3 and many of Al's, dimerise. Formulas show which atoms are joined, and no multiple bonds.", "method": {"program": "PySCF 2.15.1, in Gaussian basis sets with density fitting. Elements beyond Kr have scalar-relativistic core potentials, and lighter ones no relativity.", "search": "The learned potential OrbMol-v2 searched each molecule's shapes, conformers and spins. It sought the path from random guesses with the bonds half made, and by drawing the free molecules together, and followed each saddle down on both sides. Isomers of one complex are taken to interconvert freely.", "structures": "The lowest few forms of each molecule and the lowest path's saddles were relaxed in ωB97X-D3(BJ), in def2-TZVP with def2-SVP on C and H. So were that path's intermediates, and the reactants' complex and the deepest one where the potential binds them by over 34 kJ/mol, in one whole spin. That functional also gave the harmonic vibrations (by finite differences), the dipoles, the Mayer bond orders and the Hirshfeld charges, whose free atoms are spherical, spin-restricted Hartree–Fock ones.", "energies": "Single points on those structures in def2-TZVPD, with no counterpoise correction. ωB97M-V is the main method, and each molecule has the spin that is lowest in it. Open shells are unrestricted, and so is a singlet saddle, pair's complex or molecule with a partly filled d shell, where ωB97X-D3(BJ) finds that lower. Those states were tested for stability only in that functional, from which the others start. The d⁰ molecules of Cr, Ru and Os were tested too, unless a doubt says otherwise, but are taken as open shells only where all four functionals prefer that by 8 kJ/mol or more, since exact exchange favours it. Other singlet molecules are restricted and untested. r²SCAN has no exact exchange, and usually puts barriers too low. Spin–orbit coupling is left out, but for the levels of free O, OH and halogen atoms, which are from separate first-order PBE0 runs in our DFT code.", "thermal_terms": "Ideal gases at 1 bar, of rigid rotors with unscaled harmonic vibrations, each in one conformer. The entropy of modes under about 100 cm⁻¹ is damped by Grimme's formula. All the methods share these terms.", "rates": "Transition-state theory from the free reactants over each saddle, with Eckart's tunnelling. That is in series with their meeting, as hard spheres 5 Å across, and with the products' parting, by detailed balance with such a meeting (or for a single product, with its falling apart at kT/h). They're forward rates, in the limit of high pressure, with any complex in a steady state. An error of 10 kJ/mol changes one eightfold at 300 °C. The shared entropies' error can be tenfold too, and isn't in the spread."}, "known_errors": ["Against measurements on small molecules, ωB97M-V missed three of our five marks. Its reaction enthalpies are off by 7 kJ/mol on average (8%) in 27 cases with no transition metal, which passed, and by 20 (24%) in 14 with one, which missed. Its 16 rates of abstraction are off threefold on average, which passed. Its 12 other rates are off twentyfold, and their changes between like cases by 106%, which missed. The worst are its only two of transition metals: Ti(NMe2)4 with NH3 is ten million times too slow, for no known reason, and Fe(CO)4 with H2, which changes spin, 20,000 times too fast. Its 20 activation energies are off by 7 kJ/mol (42%), which missed. In that order CCSD(T), which lacks that Ti case, is off by 6%, 16%, elevenfold, eightfold and 21%. Four more cases have no calculated rate. Nearly all the rates are of silanes and germanes, and none is of Mo, W, Ru, Rh or Ir, nor of an exchange between centres, a silylation, an addition to an oxo or a transfer of O.", "In 47 random cases with a rate, most of them small, a separate search from other random starts gave one over ten times higher in 1 (2%), by 300,000 times, and over ten times lower in 2.", "DFT refines only the potential's lowest saddle for a stage, unless that fails. "], "molecules": {"Ni(dmap)2": {"spin": "singlet", "other_spins_over_it_kJ_mol": {"triplet": {"ωB97M-V": 12.9, "PW6B95-D3(BJ)": 12.9, "PBE0-D3(BJ)": 5.3, "r²SCAN-D4": 21.1}}, "reacting_bonds": ["Ni–O 1.84 Å, order 0.71; summed over that group's 2 donor atoms, 1.19"], "charges_e": ["Ni +0.17"], "dipole_D": 0.41, "symmetry_number": 2}, "(CH3)3CNH2": {"spin": "singlet", "reacting_bonds": ["H–N 1.02 Å, order 0.99"], "dipole_D": 1.29, "symmetry_number": 1}, "Ni((CH3)3CNH)(dmap)": {"spin": "triplet", "reacting_bonds": ["Ni–N 1.80 Å, order 0.98"], "charges_e": ["Ni +0.28"], "dipole_D": 3.79, "symmetry_number": 1}, "Hdmap": {"spin": "singlet", "reacting_bonds": ["H–O 0.97 Å, order 0.96"], "dipole_D": 2.67, "symmetry_number": 1}}, "reaction_enthalpy_at_298_K_kJ_mol": {"ωB97M-V": 107.0, "PW6B95-D3(BJ)": 101.3, "PBE0-D3(BJ)": 89.6, "r²SCAN-D4": 106.6, "range": "17.4 kJ/mol, 17% of their mean size", "signs": "agree"}, "of_which_zero_point_kJ_mol": -8.0, "reaction_entropy_at_298_K_J_mol_K": 62.1, "ωB97M-V_reaction_free_energy_at_1_bar_kJ_mol": {"100 °C": 84.6, "200 °C": 79.5, "300 °C": 74.6, "400 °C": 69.7}, "paths": [{"whole_spin": "singlet", "tries": 92, "path": "The lowest found, which DFT didn't confirm whole, so it has no rate. A lower one may exist.", "stages": [{"no_saddle_in_DFT": "The potential has one between the reactants' complex and the products' complex. Its run crashed, or ran out of time or memory."}], "lowest_complexes_found": [{"what": "the reactants' complex", "enthalpy_over_the_free_reactants_at_298_K_kJ_mol": {"ωB97M-V": -31.4, "PW6B95-D3(BJ)": -28.2, "PBE0-D3(BJ)": -30.6, "r²SCAN-D4": -29.6, "range": "3.2 kJ/mol, 11% of their mean size", "signs": "agree"}, "entropy_at_298_K_J_mol_K": -170.0, "parting": ["Ni–O 1.85 Å, order 0.67; summed over that group's 2 donor atoms, 1.15", "H–N 1.02 Å, order 0.96"], "forming": ["Ni–N 3.89 Å, order 0.00", "H–O 2.16 Å, order 0.06"], "charge_on_the_first_reactants_atoms_e": 0.02}]}, {"whole_spin": "triplet", "tries": 184, "path": "The lowest found. A lower one may exist.", "stages": [{"saddle_between": "the reactants' complex and the products' complex, by descents on the potential, whose saddle is like this one", "imaginary_mode_cm-1": "510i", "enthalpy_over_the_free_reactants_at_298_K_kJ_mol": {"ωB97M-V": 18.6, "PW6B95-D3(BJ)": 24.2, "PBE0-D3(BJ)": 10.0, "r²SCAN-D4": 30.1, "range": "20.1 kJ/mol, 97% of their mean size", "signs": "agree"}, "of_which_zero_point_kJ_mol": -7.4, "entropy_at_298_K_J_mol_K": -177.2, "parting": ["Ni–N 2.19 Å, order 0.26; summed over that group's 2 donor atoms, 0.55", "H–N 1.41 Å, order 0.35"], "forming": ["Ni–N 2.01 Å, order 0.60", "H–O 1.13 Å, order 0.61"], "charge_on_the_first_reactants_atoms_e": 0.08, "spin_on_them": 1.91, "structure_Å": "Ni 0.00 0.00 0.00; C -0.17 0.00 -4.00; H 0.56 0.18 -4.81; H -0.72 0.94 -3.81; H -0.89 -0.75 -4.34; C 0.51 -0.47 -2.71; H 1.04 -1.42 -2.96; O -0.42 -0.70 -1.70; C 1.56 0.56 -2.26; H 1.11 1.56 -2.31; H 2.45 0.55 -2.92; N 1.94 0.33 -0.86; C 2.66 -0.93 -0.67; H 2.86 -1.07 0.40; H 2.04 -1.77 -1.02; H 3.62 -0.94 -1.22; C 2.73 1.44 -0.32; H 2.21 2.39 -0.51; H 2.85 1.31 0.76; H 3.73 1.48 -0.80; C -0.25 -0.12 4.36; H -0.84 0.81 4.25; H 0.72 0.14 4.81; H -0.79 -0.79 5.05; C -0.04 -0.77 2.99; H 0.58 -1.68 3.14; O 0.67 0.08 2.12; C -1.38 -1.19 2.38; H -2.09 -0.34 2.45; H -1.82 -2.03 2.95; N -1.26 -1.52 0.96; C -0.43 -2.72 0.75; H 0.59 -2.55 1.12; H -0.86 -3.60 1.27; H -0.38 -2.92 -0.33; C -2.57 -1.74 0.33; H -3.05 -2.66 0.72; H -3.23 -0.89 0.54; H -2.43 -1.82 -0.75; C -2.76 1.83 0.48; H -2.91 1.35 1.46; H -2.69 1.06 -0.30; H -3.65 2.45 0.27; C -1.49 2.68 0.49; C -1.61 3.78 1.56; H -0.69 4.39 1.59; H -2.46 4.45 1.36; H -1.74 3.33 2.55; C -1.32 3.32 -0.90; H -0.40 3.93 -0.93; H -2.17 3.98 -1.16; H -1.24 2.53 -1.66; N -0.34 1.82 0.78; H 0.08 1.00 1.84; H 0.49 2.40 0.64"}]}], "rates": {"whole_spin": "triplet", "caution": "The singlet path has no rate, and may lie lower, so the real rate may be far higher than the one given.", "°C": [100, 200, 300, 400], "log10_rate_constant_cm3_per_molecule_and_s": {"ωB97M-V": [-21.4, -18.4, -17.4, -17.0], "PW6B95-D3(BJ)": [-20.6, -18.5, -17.9, -17.5], "PBE0-D3(BJ)": [-19.0, -17.0, -16.6, -16.4], "r²SCAN-D4": [-21.4, -19.1, -18.4, -17.9], "range": [2.4, 2.1, 1.8, 1.5]}, "ωB97M-V_log10_chance_per_collision": [-11.9, -8.9, -7.9, -7.6], "ωB97M-V_limited_at_300_°C_by": "a saddle", "ωB97M-V_tunnelling_factor_at_the_highest_saddle": [1.0, 1.0, 1.0, 1.0]}, "doubts": ["The singlet path has no rate, and may lie lower, so the real rate may be far higher than the one given.", "Some of these results are doubtful; see the notes after them."], "notes_on_the_results": {"doubts": ["On the potential the singlet saddle's descent towards the reactants stops in a strained form, about 34 kJ/mol over them. The way between the two wasn't sought, so the barrier may be higher.", "The rate is the triplet path's, which the reactants in their lowest spins can reach only by a change of spin. That crossing wasn't calculated, and can make it far slower."]}, "run_times": ["search over shapes, conformers and spins, with the learned potential OrbMol-v2, 2 runs (35 to 39 atoms): 246 to 266 s each on 16 vCPUs (AMD EPYC).", "ωB97X-D3(BJ) relaxations and vibrations, and single points in four functionals, in PySCF (39 atoms): 8,293 s on 32 vCPUs (AMD EPYC).", "search over shapes, conformers and spins, with the learned potential OrbMol-v2, 2 runs (16 to 20 atoms): 31 to 74 s each on 4 vCPUs (AMD EPYC).", "ωB97X-D3(BJ) relaxations and vibrations, and single points in four functionals, in PySCF (16 atoms): 340 s on 4 vCPUs (AMD EPYC).", "ωB97X-D3(BJ) relaxations and vibrations, and single points in four functionals, in PySCF (35 atoms): 16,221 s on 16 vCPUs (AMD EPYC).", "ωB97X-D3(BJ) relaxations and vibrations, and single points in four functionals, in PySCF (20 atoms): 757 s on 8 vCPUs (AMD EPYC).", "search for a reaction's path, with the learned potential OrbMol-v2, 2 runs (55 atoms): 6,690 to 6,908 s each on 16 vCPUs (AMD EPYC).", "a saddle search in PySCF, with no result as it passed its time limit: 60,004 s on 32 vCPUs (AMD EPYC).", "a saddle search in PySCF, with no result as it passed its time limit: 60,004 s on 60 vCPUs (AMD EPYC).", "ωB97X-D3(BJ) relaxation of a complex, its vibrations, and single points in four functionals, in PySCF (55 atoms): 36,676 s on 32 vCPUs (Intel Xeon).", "ωB97X-D3(BJ) saddle search and vibrations, and single points in four functionals, in PySCF (55 atoms): 43,052 s on 32 vCPUs (AMD EPYC).", "search for a reaction's path, with the learned potential OrbMol-v2 (55 atoms): 2,682 s on 32 vCPUs (Intel Xeon)."]}